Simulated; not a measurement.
{"property": "cleavage with guests", "host": "Cu", "host_structure": "fcc", "plane": "(1 1 1)", "guest": "S on Cu sites", "coverage": "2.01 per nm², which is 1 in 9 of the plane's own cells", "series": ["The cleavage of fcc Cu on (1 1 1), with guests on Cu sites, 1 in 9 cells", "The cleavage of fcc Cu on (1 1 1), with S on Cu sites"], "definition": "The guests lie in an ordered sheet at the cut. The work of separation is the energy to part the crystal at a cut, per unit area, and so is the sum of the two new faces' energies. The rigid one moves the two sides apart with no atom relaxed, and the traction is its slope with the opening. The relaxed work's change for each guest is the guest's energy on the new face less that in the crystal, which is the segregation energy in Rice and Wang's theory of embrittlement. A negative one weakens the crystal. The number of guests is fixed, as in a fast fracture, and every cell is neutral. The relaxed work takes them from their lowest form in the crystal to their lowest on a face, and the rigid one parts the crystal as it has relaxed around them. The rigid values are those of one cut. The cut one layer further along, or one that leaves the guests on the other half, can be weaker. Other defects of the same atoms in the crystal, such as an interstitial guest beside a vacancy, weren't searched, and may be lower. The z axis is the plane's normal, so a slab's upper face is (1 1 1).", "method": "r²SCAN in VASP 6.6.1 (a patched build), on 63 sites that are 14.4 Å thick, in a cell of 7.58 × 7.58 Å at 60°, with about 12.5 Å of vacuum once they're apart. The learned potential PET-MAD ranked the plane's cuts, of which r²SCAN's lowest was taken, and searched the clean faces for a reconstruction in this cell. It then relaxed the guest from the faces' outermost Cu sites, and from each sort of Cu site in the crystal, in 22 relaxations. r²SCAN relaxed the lowest forms, and every value and structure here is DFT's. In the crystal the plane's lattice and the cell's lean were held, and its height relaxed on the coarser mesh, so the traction at no opening isn't quite zero. The guest was given no moment of its own in its relaxations. Proposed forms in which a layer peels off, or a whole dense plane of a clean face slides onto other sites, were left out, since in a metastable crystal they begin another phase. The slab's middle, with 9 of its atoms, was held as in the crystal. The rest was relaxed on 16 k-points, and the energy is on 48 k-points, with Methfessel–Paxton smearing of 0.3 eV and, where its faces differ, a dipole correction. A relaxation had that only if the slab has a gap and its two vacuum levels differ by over 1 eV. The closed cell has the same points in the plane, and its cut was opened by lengthening its third vector, with fewer points along that as it opens, which can move the curve's tail by up to 3% of the work. All values are from plane waves to 600 eV and the PAW datasets Cu_GW and S_h. Stresses were corrected for the basis's Pulay stress. The clean cells were run without spin. PBEsol, RPBE and r²SCAN+rVV10 repeated the key energies, and the traction at r²SCAN's peak, as single points on its structures, strained to their own lattices, but for r²SCAN+rVV10, which is on r²SCAN's. The other functionals had the starting moments of r²SCAN's magnetic states, and tried no others. Bader's charges are from critic2. Neighbours are listed out to 3.08 Å, or to 1.22 times the nearest one's distance if that is more, and gaps are those on the k-mesh. There is no spin–orbit coupling, zero-point motion or temperature.", "known_errors": "On the cases calculated so far, the main method missed its check against published measurements, most of them taken from abstracts or at second hand: against solutes' measured enthalpies of segregation to elements' surfaces, the sign was right in 63 of 69. The size was off by 85% (0.33 eV) at the median of 30, and typically 1.7 times the measured one, and the order was right in 87% of the pairs whose measurements differ by over 30%. In a few tests, a finer k-mesh, a thicker slab or single points in a second code, our DFT code, moved a guest's change in the relaxed work by about 0.01 eV, or under 1% of its cell's work. A harder search of 9 random cases moved none by over 0.01 eV. Those forms are included, but a face, or a guest on a site, may have a lower one too. The changes in the rigid work and the traction depend far more on the guest's form, and on how it lies to the cut: with N in AlN, two equally low forms give the first as 0.0 and −1.0 eV. ", "change_in_the_relaxed_work_eV_per_guest": {"r2SCAN": -1.61, "PBEsol": -1.43, "RPBE": -1.3, "r2SCAN+rVV10": -1.61}, "agreement_on_that_change": "The methods agree on the sign. They span 0.31 eV, or 21% of their mean size.", "change_in_the_relaxed_work_percent": {"r2SCAN": -16.4, "PBEsol": -14.1, "RPBE": -17.8, "r2SCAN+rVV10": -13.9}, "change_in_the_rigid_work_eV_per_guest": {"r2SCAN": -1.53, "PBEsol": -1.38, "RPBE": -1.25, "r2SCAN+rVV10": -1.54}, "change_in_the_peak_traction_percent": {"r2SCAN": -15.9, "PBEsol": -12.9, "RPBE": -14.6, "r2SCAN+rVV10": -14.7}, "agreement_on_the_traction's_change": "The methods agree on the sign. They span 3 percentage points, or 21% of their mean size.", "relaxed_work_of_separation_J_per_m2": {"with_guests": {"r2SCAN": 2.63, "PBEsol": 2.83, "RPBE": 1.829, "r2SCAN+rVV10": 3.21}, "clean": {"r2SCAN": 3.14, "PBEsol": 3.29, "RPBE": 2.23, "r2SCAN+rVV10": 3.73}}, "peak_traction_GPa": {"with_guests": {"r2SCAN": 18.7, "PBEsol": 20.7, "RPBE": 14.8, "r2SCAN+rVV10": 20.5}, "clean": {"r2SCAN": 22.2, "PBEsol": 23.7, "RPBE": 17.3, "r2SCAN+rVV10": 24.0}}, "cut": {"bonds_broken_in_the_cell": "27 Cu–Cu of 2.53 Å", "outermost_atoms": "9 Cu on both faces", "gap_between_its_atomic_planes_ang": 2.06}, "perfect_crystal_r2SCAN": {"space_group": "Fm-3m (225)", "conventional_cell_to_which_the_indices_refer": {"a_ang": 3.573}, "atoms": [{"element": "Cu", "neighbours_ang": "12 Cu at 2.527", "bader_charge_e": 0.0}]}, "guest_in_the_crystal_r2SCAN": {"distance_from_the_cut's_middle_ang": 1.05, "neighbours_ang": "6 Cu at 2.553, 6 Cu at 2.569", "bader_charge_e": -0.74, "expansion_along_the_normal_ang": 0.03, "starts_on_the_coarser_mesh": [{"start": "one of the search's", "ended": "as the one given"}], "structure": {"cell_ang": [[7.58, 0.0, 0.0], [3.79, 6.565, 0.0], [-1.263, 0.729, 14.474]], "atoms_ang": ["Cu 1.260 0.732 1.045", "Cu 2.525 1.458 3.114", "Cu 3.790 2.190 5.177", "Cu 5.054 2.917 7.239", "Cu 6.317 3.646 9.292", "Cu 7.564 4.367 11.340", "Cu 2.526 2.899 1.066", "Cu 3.790 3.647 3.110", "Cu 5.052 4.375 5.177", "Cu 6.318 5.107 7.230", "Cu 7.581 5.835 9.296", "Cu 8.844 6.583 11.340", "Cu 10.120 7.317 13.440", "Cu 3.806 5.116 1.066", "Cu 5.053 5.837 3.114", "Cu 6.316 6.565 5.168", "Cu 7.580 7.292 7.230", "Cu 8.845 8.024 9.292", "Cu 10.111 8.751 11.361", "Cu 11.357 9.460 13.440", "Cu 3.791 0.732 1.045", "Cu 5.053 1.460 3.121", "Cu 6.316 2.189 5.180", "Cu 7.581 2.919 7.232", "Cu 8.843 3.646 9.297", "Cu 10.123 4.367 11.335", "Cu 11.396 5.106 13.437", "Cu 5.064 2.912 1.057", "Cu 6.315 3.647 3.121", "Cu 7.582 4.377 5.173", "Cu 8.843 5.106 7.235", "Cu 10.108 5.836 9.297", "Cu 11.382 6.571 11.348", "Cu 12.633 7.295 13.438", "Cu 6.315 5.104 1.045", "Cu 7.576 5.838 3.113", "Cu 8.844 6.563 5.173", "Cu 10.106 7.292 7.232", "Cu 11.372 8.022 9.284", "Cu 12.634 8.739 11.348", "Cu 13.910 9.460 13.437", "Cu 6.317 0.743 1.059", "Cu 7.578 1.460 3.122", "Cu 8.844 2.190 5.174", "Cu 10.107 2.919 7.234", "Cu 11.374 3.645 9.293", "Cu 12.635 4.378 11.361", "Cu 13.871 5.106 13.443", "Cu 7.568 2.911 1.059", "Cu 8.842 3.646 3.110", "Cu 10.107 4.376 5.171", "Cu 11.369 5.105 7.234", "Cu 12.635 5.835 9.285", "Cu 13.886 6.571 11.349", "Cu 15.147 7.316 13.443", "Cu 8.827 5.115 1.071", "Cu 10.107 5.836 3.110", "Cu 11.369 6.563 5.174", "Cu 12.635 7.293 7.227", "Cu 13.898 8.022 9.285", "Cu 15.159 8.750 11.361", "Cu 16.425 9.482 13.442", "S 8.844 5.106 13.440"]}}, "guest_on_a_face_r2SCAN": {"face": "upper", "height_over_the_host's_outermost_atom_ang": 0.25, "neighbours_ang": "2 Cu at 2.522, 2 Cu at 2.549, 2 Cu at 2.575, 2 Cu at 2.730, 1 Cu at 2.752", "bader_charge_e": -0.76, "work_function_eV": {"upper_face": 4.65, "lower_face": 4.86}, "starts_on_the_coarser_mesh": [{"start": "one of the search's", "ended": "as the one given"}], "structure": {"cell_ang": [[7.58, 0.0, 0.0], [3.79, 6.565, 0.0], [0.0, 0.0, 24.9]], "atoms_ang": ["Cu 1.264 0.708 6.290", "Cu 2.527 1.441 8.333", "Cu 3.791 2.179 10.384", "Cu 5.054 2.918 12.439", "Cu 6.317 3.655 14.509", "Cu 7.586 4.395 16.536", "Cu 2.527 2.897 6.290", "Cu 3.791 3.630 8.332", "Cu 5.054 4.367 10.384", "Cu 6.318 5.106 12.439", "Cu 7.581 5.844 14.494", "Cu 8.844 6.576 16.535", "Cu 10.114 7.321 18.598", "Cu 3.790 5.086 6.290", "Cu 5.054 5.819 8.333", "Cu 6.316 6.556 10.385", "Cu 7.581 7.294 12.439", "Cu 8.844 8.034 14.508", "Cu 10.116 8.764 16.566", "Cu 11.368 9.494 18.603", "Cu 3.791 0.707 6.290", "Cu 5.054 1.442 8.332", "Cu 6.317 2.179 10.384", "Cu 7.581 2.918 12.439", "Cu 8.844 3.656 14.493", "Cu 10.103 4.395 16.536", "Cu 11.381 5.125 18.601", "Cu 5.054 2.897 6.289", "Cu 6.318 3.630 8.332", "Cu 7.580 4.367 10.386", "Cu 8.844 5.106 12.439", "Cu 10.108 5.844 14.494", "Cu 11.372 6.580 16.534", "Cu 12.635 7.311 18.556", "Cu 6.318 5.086 6.290", "Cu 7.581 5.818 8.336", "Cu 8.844 6.557 10.386", "Cu 10.108 7.294 12.439", "Cu 11.371 8.032 14.490", "Cu 12.635 8.767 16.533", "Cu 13.901 9.494 18.603", "Cu 6.318 0.707 6.290", "Cu 7.582 1.441 8.333", "Cu 8.844 2.178 10.385", "Cu 10.108 2.918 12.439", "Cu 11.372 3.655 14.509", "Cu 12.635 4.400 16.567", "Cu 13.888 5.125 18.601", "Cu 7.582 2.897 6.290", "Cu 8.844 3.630 8.336", "Cu 10.109 4.367 10.386", "Cu 11.371 5.106 12.439", "Cu 12.635 5.843 14.491", "Cu 13.897 6.580 16.534", "Cu 15.155 7.321 18.598", "Cu 8.844 5.085 6.295", "Cu 10.108 5.818 8.336", "Cu 11.372 6.556 10.385", "Cu 12.635 7.294 12.439", "Cu 13.898 8.032 14.490", "Cu 15.153 8.764 16.566", "Cu 16.425 9.500 18.580", "S 8.844 5.095 18.855"]}}, "clean_slab_r2SCAN": {"work_function_eV": 4.85, "largest_move_from_the_crystal's_sites_ang": 0.03}, "rigid_opening_with_guests_r2SCAN": {"columns": ["opening_ang", "energy_J_per_m2", "traction_GPa"], "rows": ["0 | 0.0 | 0.12", "0.25 | 0.24 | 15.8", "0.45 | 0.596 | 18.7", "0.65 | 0.966 | 17.8", "0.9 | 1.378 | 14.9", "1.4 | 1.967 | 8.9", "2.2 | 2.423 | 3.34", "apart | 2.657 | –"]}, "rigid_opening_clean_r2SCAN": {"columns": ["opening_ang", "energy_J_per_m2", "traction_GPa"], "rows": ["0 | 0.0 | -0.07", "0.25 | 0.28 | 18.7", "0.45 | 0.7 | 22.2", "0.65 | 1.139 | 21.2", "0.9 | 1.626 | 17.6", "1.4 | 2.322 | 10.6", "2.2 | 2.87 | 4.23", "apart | 3.15 | –"]}, "run_times": ["r²SCAN relaxation of the crystal, in VASP (1 atoms): 227 s on 16 vCPUs (AMD EPYC).", "a search of cuts and their faces on the learned potential PET-MAD (7 atoms): 66 s on 16 vCPUs (Intel Xeon).", "r²SCAN relaxation of a slab, in VASP (7 atoms): 104 s on 16 vCPUs (AMD EPYC).", "r²SCAN relaxation of a slab, from a shake, in VASP (7 atoms): 236 s on 16 vCPUs (AMD EPYC).", "a search of faces in a wider cell on the learned potential PET-MAD (63 atoms): 386 s on 16 vCPUs (AMD EPYC).", "r²SCAN relaxation of a slab, in VASP, 2 runs (63 atoms): 835 to 6,038 s each on 32 vCPUs (AMD EPYC, Intel Xeon).", "r²SCAN relaxation of a slab, from a shake, in VASP (63 atoms): 4,725 s on 32 vCPUs (AMD EPYC).", "a search of a guest's sites on the learned potential PET-MAD (63 atoms): 130 s on 16 vCPUs (AMD EPYC).", "r²SCAN single point of the closed cell, in VASP, 3 runs (63 atoms): 1,991 to 9,877 s each on 32 vCPUs (AMD EPYC, Intel Xeon).", "r²SCAN single point of a slab, in VASP, 4 runs (63 atoms): 1,673 to 7,842 s each on 32 vCPUs (AMD EPYC, Intel Xeon).", "r²SCAN single point of a partly opened cut, in VASP, 12 runs (63 atoms): 2,135 to 4,388 s each on 32 vCPUs (AMD EPYC, Intel Xeon).", "PBEsol relaxation of the crystal, in VASP (1 atoms): 38 s on 16 vCPUs (AMD EPYC).", "PBEsol single point of the closed cell, in VASP, 2 runs (63 atoms): 3,018 to 3,609 s each on 32 vCPUs (AMD EPYC).", "PBEsol single point of a slab, in VASP, 4 runs (63 atoms): 1,354 to 3,675 s each on 32 vCPUs (AMD EPYC).", "PBEsol single point of a partly opened cut, in VASP, 2 runs (63 atoms): 2,633 to 3,822 s each on 32 vCPUs (AMD EPYC, Intel Xeon).", "RPBE relaxation of the crystal, in VASP (1 atoms): 43 s on 16 vCPUs (AMD EPYC).", "RPBE single point of the closed cell, in VASP, 2 runs (63 atoms): 4,303 to 5,172 s each on 32 vCPUs (AMD EPYC).", "RPBE single point of a slab, in VASP, 4 runs (63 atoms): 1,320 to 3,822 s each on 32 vCPUs (AMD EPYC, Intel Xeon).", "RPBE single point of a partly opened cut, in VASP, 2 runs (63 atoms): 3,198 to 3,234 s each on 32 vCPUs (AMD EPYC).", "r²SCAN+rVV10 single point of the closed cell, in VASP, 2 runs (63 atoms): 3,545 to 5,054 s each on 32 vCPUs (AMD EPYC).", "r²SCAN+rVV10 single point of a slab, in VASP, 4 runs (63 atoms): 1,326 to 9,370 s each on 32 vCPUs (AMD EPYC).", "r²SCAN+rVV10 single point of a partly opened cut, in VASP, 2 runs (63 atoms): 2,710 to 4,281 s each on 32 vCPUs (AMD EPYC, Intel Xeon).", "r²SCAN relaxation of the crystal with its guest, in VASP (63 atoms): 1,879 s on 32 vCPUs (Intel Xeon)."]}